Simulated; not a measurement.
{"property": "nucleation of a metal on a surface: a small cluster, flat against heaped", "metal": "Fe", "atoms": 3, "substrate": "monolayer 1T-PtSe₂", "series": ["Fe clusters on monolayer 1T-PtSe₂, by the number of atoms", "Clusters of 3 atoms on monolayer 1T-PtSe₂, by the metal", "Clusters of 3 Fe atoms, by the substrate"], "slab": "It's one free-standing layer. Its cell has 48 atoms.", "method": "Plane-wave PAW DFT, with a dipole correction, a 2×2 k-mesh and 0.03 eV of Gaussian smearing, from which the energies are extrapolated to none. r²SCAN+rVV10 (cutoff 570 eV) chose the structures. PBEsol (420 eV) and rev-vdW-DF2 (420 eV) relaxed those again wherever they give a value, with no wider search. Each of these has its own lattice constant. In the DFT code each final energy had a search for lower electronic states with collinear spins, which doesn't try every magnetic order. There is no spin–orbit, zero-point or thermal term, and no vibrations were calculated. The free atom is in each method's lowest state, which needn't be the real atom's.", "search": "The learned potentials PET-MAD-S v1.6.0 and PET-OMat-S v1.0.0 (with D3) and a third one relaxed 370 random, grown and altered starts, and any that split or came within 4.3 Å of its periodic image was dropped. r²SCAN+rVV10 at 450 eV on a 1×1 k-mesh shifted off Γ began to relax 22 of their low structures, and went on with 7, of which 3 had the full settings. A potential also chose some of the relaxations' steps, but every structure here ends on DFT's own forces (at most 0.06 eV/Å, or 0.08 in the other relaxed methods).", "definitions": "A cluster is heaped if an atom sits on top of others, or stands over 1.2 Å above one and clearly further from the slab, so an upright one counts. Any other is called flat, and can be tilted, puckered or even three-dimensional. Either may be a saddle. One under which a bond of the slab has parted counts apart, as reacted. Reactions, alloying and defects weren't searched for. But for their difference, the energies are of the lower of flat and heaped, and a positive binding is a gain.", "known_errors": "This method missed our own marks against measurements. In r²SCAN+rVV10, dimers' binding on metals had a median error of 47% (0.09 eV; always guessing the measured median gives 34%), too strong in 6 of 14, with the right sign in 10 of 11 changes over 0.1 eV. Lone atoms' binding, nearly all on metals, had a median error of 26% (0.53 eV; always guessing the measured median gives 15%), too strong in 21 of 26, with the right sign in 48 of 62 changes over 0.1 eV. Whether the flat cluster of six is the lower gave the observed wetting in 50 of 59 pairs, and wrongly said 'wets' in 9 and 'does not wet' in 0, while guessing that metals alone are wetted gets 50. No nitride, silica or passivated face was among these. A search of twice the effort from another seed, on 25 random pairs of this sort, ended over 0.1 eV lower for 8 of 129 structures and as much higher for 1 (by at most 1.2 eV, or 11% of that one's binding against free atoms). It found 6 forms that the first hadn't, and missed 3. With a denser mesh (and a metal one layer thicker) or a wider sheet, the binding per atom of 12 clusters of four against free atoms moved by at most 0.09 eV (2%). Heaped less flat moved by at most 0.11 eV (10% of its mean size), but for one case whose new search missed the lowest heap, by 2.0 eV.", "doubts": ["Some of these results are doubtful; see the notes after them."], "energies_eV": {"heaped less flat, for the whole cluster (positive if flat is lower)": {"r²SCAN+rVV10": 0.43, "PBEsol": 0.49, "rev-vdW-DF2": 0.36}, "binding per atom, against lone adatoms": {"r²SCAN+rVV10": 0.5, "PBEsol": 0.56, "rev-vdW-DF2": 0.53}, "energy per atom over the bulk metal": {"r²SCAN+rVV10": 2.21, "PBEsol": 2.27, "rev-vdW-DF2": 2.16}, "binding per atom, against free atoms": {"r²SCAN+rVV10": 2.68, "PBEsol": 3.39, "rev-vdW-DF2": 2.87}}, "agreement_on_the_sign": {"heaped less flat, for the whole cluster (positive if flat is lower)": "all 3 methods agree", "binding per atom, against lone adatoms": "all 3 methods agree"}, "reacted_over_the_lowest_intact_in_r²SCAN+rVV10_eV": -4.05, "structures_in_r²SCAN+rVV10": {"surface_cell_ang": [[14.74, 0.0], [7.37, 12.76]], "flat": {"shape": "planar", "raised_atoms": 0, "distances_between_neighbours_ang": [2.32, 2.32, 2.32], "each_atom's_nearest_in_the_slab_ang": ["Se 2.41, Se 2.41", "Se 2.40, Se 2.41", "Se 2.40, Se 2.41"], "heights_over_the_clean_slab's_highest_atom_but_H_ang": [1.49, 1.49, 1.49], "largest_move_of_a_slab_atom_but_H_ang": 0.17, "bader_charge_e": 1.43, "atoms'_Hirshfeld_moments_muB": [3.0, 3.0, 3.0], "moment_of_the_cell_muB": 8.1, "highest_filled_and_lowest_empty_level_on_the_mesh_from_the_vacuum_eV": [-4.27, -4.21], "binding_within_the_cluster_lifted_off_and_frozen_eV": 4.28, "binding_of_that_frozen_cluster_to_the_slab_eV": 3.75, "distance_to_its_periodic_image_ang": 12.4, "atoms_from_its_middle_ang": ["Fe 1.16 0.67 0.00", "Fe -1.16 0.67 0.00", "Fe 0.00 -1.34 0.00"], "nearest_slab_atoms_ang": ["Se -1.95 -1.13 -1.38", "Se 1.96 -1.13 -1.39", "Se 0.00 2.26 -1.39", "Pt 0.01 -2.13 -2.78", "Pt -1.84 1.07 -2.79", "Pt 1.85 1.07 -2.78", "Se 0.01 -4.24 -1.44", "Se -3.67 2.13 -1.44", "Se 3.68 2.13 -1.44"]}, "heaped": {"shape": "planar", "raised_atoms": 2, "distances_between_neighbours_ang": [2.29, 2.3, 2.32], "each_atom's_nearest_in_the_slab_ang": ["Se 2.39, Se 2.40, Se 2.40, Se 2.64, Pt 2.65, Pt 2.66", "Se 2.50, Se 2.51", "Se 2.51"], "heights_over_the_clean_slab's_highest_atom_but_H_ang": [0.21, 2.2, 2.23], "largest_move_of_a_slab_atom_but_H_ang": 0.69, "bader_charge_e": 1.41, "atoms'_Hirshfeld_moments_muB": [2.7, 3.4, 3.4], "moment_of_the_cell_muB": 8.0, "highest_filled_and_lowest_empty_level_on_the_mesh_from_the_vacuum_eV": [-4.36, -4.3], "binding_within_the_cluster_lifted_off_and_frozen_eV": 4.29, "binding_of_that_frozen_cluster_to_the_slab_eV": 3.31, "distance_to_its_periodic_image_ang": 12.8, "atoms_from_its_middle_ang": ["Fe 0.00 0.03 -1.34", "Fe 0.01 -1.16 0.66", "Fe -0.01 1.13 0.68"], "nearest_slab_atoms_ang": ["Se 0.01 2.41 -1.48", "Se -1.82 -1.50 -1.04", "Se 1.83 -1.50 -1.03", "Se 0.01 -0.04 -3.98", "Pt -1.82 1.24 -2.84", "Pt 1.84 1.23 -2.84", "Pt 0.01 -2.29 -2.65"]}, "reacted": {"shape": "planar", "distances_between_neighbours_ang": [2.44, 2.44, 2.44], "each_atom's_nearest_in_the_slab_ang": ["Se 2.40, Pt 2.58, Pt 2.58, Se 2.62, Se 2.62", "Se 2.40, Pt 2.58, Pt 2.58, Se 2.62, Se 2.62", "Se 2.40, Pt 2.58, Pt 2.58, Se 2.62, Se 2.62"], "heights_over_the_clean_slab's_highest_atom_but_H_ang": [0.36, 0.36, 0.36], "slab_bonds_parted": {"Pt–Se": 3}, "largest_move_of_a_slab_atom_but_H_ang": 2.3, "bader_charge_e": 2.44, "atoms'_Hirshfeld_moments_muB": [3.3, 3.3, 3.3], "moment_of_the_cell_muB": 12.0, "highest_filled_and_lowest_empty_level_on_the_mesh_from_the_vacuum_eV": [-4.98, -4.61], "distance_to_its_periodic_image_ang": 12.3, "atoms_from_its_middle_ang": ["Fe -1.22 0.71 0.00", "Fe 1.22 0.71 0.00", "Fe 0.00 -1.41 0.00"], "nearest_slab_atoms_ang": ["Se 0.00 0.00 1.94", "Pt -1.91 -1.10 -1.71", "Pt 1.91 -1.10 -1.71", "Pt 0.00 2.21 -1.71", "Se -1.86 -3.23 -0.33", "Se -3.72 0.00 -0.33", "Se 1.86 -3.23 -0.33", "Se 3.72 0.00 -0.33", "Se 1.87 3.22 -0.33", "Se -1.87 3.22 -0.33", "Se 0.00 -2.08 -2.96", "Se 1.80 1.04 -2.96", "Se -1.80 1.04 -2.96", "Pt 0.00 -4.26 -1.70", "Pt 3.69 2.13 -1.70", "Pt -3.69 2.13 -1.70"]}}, "lone_adatom": {"binding_against_the_free_atom_eV": {"r²SCAN+rVV10": 2.18, "PBEsol": 2.83, "rev-vdW-DF2": 2.34}, "in_r²SCAN+rVV10": {"each_atom's_nearest_in_the_slab_ang": ["Se 2.42, Se 2.42, Se 2.43, Pt 2.75"], "heights_over_the_clean_slab's_highest_atom_but_H_ang": [1.27], "largest_move_of_a_slab_atom_but_H_ang": 0.15, "bader_charge_e": 0.65, "atoms'_Hirshfeld_moments_muB": [3.1], "moment_of_the_cell_muB": 3.5, "work_function_eV": 4.25}}, "free_atom's_unpaired_electrons": {"r²SCAN+rVV10": 4.0, "PBEsol": 4.0, "rev-vdW-DF2": 4.0, "HSE06+D3(BJ)": 4.0}, "bulk_metal_cohesive_energy_eV": {"r²SCAN+rVV10": 4.88, "PBEsol": 5.66, "rev-vdW-DF2": 5.03}, "clean_slab_in_r²SCAN+rVV10": {"band_edges_from_the_vacuum_on_a_3x3_mesh_through_Gamma_eV": [-5.95, -4.36]}, "other_runs": "Those of the lone adatom, the clean slab and the other references are in this pair's record of two atoms, and each smaller cluster's in its own.", "notes_on_the_results": {"doubts": ["With 2 Fe, a flat structure that was about 0.6 eV lower on the rough settings didn't keep that form as it was relaxed further. So the flat one that is left lies high, and the energies that would rest on it are left out.", "With 1, 2 and 3 Fe a reacted structure lies lower in r²SCAN+rVV10, so the intact ones that the energies use are only metastable."]}, "run_times": ["relaxations with a learned potential, and not DFT, 4 runs (51 atoms): 1 to 13 s each on one shared H100.", "search for a cluster's structures on the learned potential PET-MAD-S v1.6.0 (51 atoms): 217 s on 8 vCPUs (Intel Xeon).", "search for a cluster's structures on the learned potential PET-OMat-S v1.0.0 (51 atoms): 353 s on 8 vCPUs (AMD EPYC).", "r²SCAN+rVV10 points of a first look at a cluster, in the DFT code, 13 runs (51 atoms): 12 to 27 s each on one H100.", "r²SCAN+rVV10 points of a first look at a cluster (first steps chosen on PET-MAD-S v1.6.0, corrected to them), in the DFT code, 5 runs (51 atoms): 20 to 27 s each on one H100.", "r²SCAN+rVV10 points of a first look at a cluster (first steps chosen on PET-OMat-S v1.0.0, corrected to them), in the DFT code, 4 runs (51 atoms): 17 to 22 s each on one H100.", "r²SCAN+rVV10 points that relax a cluster (first steps chosen on PET-OMat-S v1.0.0, corrected to them), in the DFT code, 3 runs (51 atoms): 14 to 59 s each on one H100.", "r²SCAN+rVV10 points that relax a cluster (first steps chosen on PET-MAD-S v1.6.0, corrected to them), in the DFT code, 3 runs (51 atoms): 46 to 53 s each on one H100.", "r²SCAN+rVV10 points that relax a cluster, in the DFT code (51 atoms): 18 s on one H100.", "r²SCAN+rVV10 points that relax a cluster, with the search for lower states (first steps chosen on PET-OMat-S v1.0.0, corrected to them), in the DFT code, 2 runs (51 atoms): 44 to 76 s each on one H100.", "r²SCAN+rVV10 points that relax a cluster, with the search for lower states, in the DFT code (51 atoms): 67 s on one H100.", "PBEsol points that relax a cluster, with the search for lower states (first steps chosen on PET-OMat-S v1.0.0, corrected to them), in the DFT code (51 atoms): 30 s on one H100.", "rev-vdW-DF2 points that relax a cluster, with the search for lower states (first steps chosen on PET-OMat-S v1.0.0, corrected to them), in the DFT code (51 atoms): 36 s on one H100.", "r²SCAN+rVV10 single points of a cluster lifted off its slab, with the search for lower states, in the DFT code, 2 runs (3 atoms): 17 to 27 s each on one H100.", "PBEsol points that relax a cluster, with the search for lower states, in the DFT code (51 atoms): 36 s on one H100.", "rev-vdW-DF2 points that relax a cluster, with the search for lower states, in the DFT code (51 atoms): 46 s on one H100."]}